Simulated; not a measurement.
{"formula": "Fr2TaPo3O12", "space_group": "R-3m", "property": "plasma frequency and Fermi velocity", "method": {"name": "r²SCAN", "program": "The DFT code and BoltzTraP2 26.3.1", "known_error": "In our tests on 28 metals, its plasma frequencies missed the measured ones by 13% in the median and were mostly too high, most of all in the magnets Fe and FeSn, at 1.7 and 2.6 times the measured."}, "notes": ["BoltzTraP2 interpolated the bands from 85 irreducible k-points. The sums over the Fermi surface are at 300 K, without spin–orbit coupling. The plasma frequency is Drude's, unscreened. All electrons are taken to have one mean free path λ, which isn't calculated. Correlations that make electrons heavier are left out.", "The remaining notes are on the crystal's structure and ground state.", "Nearly all the compounds of Fr and Po from which the hull is built are copies of like elements' compounds, so a missing competing phase is likelier than usual."], "values": {"plasma_frequency_eV": 1.61, "rms_fermi_velocity_1e5_m_per_s": 3.16, "resistivity_times_mean_free_path_1e-16_ohm_m2": 62.5, "lowest_plasma_frequency_eV": 1.55, "highest_plasma_frequency_eV": 1.73, "resistivity_times_mean_free_path_along_best_axis_1e-16_ohm_m2": 47.4, "resistivity_times_mean_free_path_along_worst_axis_1e-16_ohm_m2": 74.3}, "structure": {"cell": {"a": 7.667, "c": 18.453}, "sites": [["Fr", "6c", 0, 0, 0.3706], ["Ta", "3a", 0, 0, 0], ["Po", "9d", 0.5, 0, 0.5], ["O", "18h", 0.1235, 0.8765, 0.9401], ["O", "18h", 0.1306, 0.8694, 0.1937]], "relaxed_in": "r²SCAN", "starting_structure": "a guess, made by putting other elements into another crystal's structure, with its cell estimated from like compounds, by learned potentials and a fit to DFT's volumes"}, "ground_state": {"method": "r²SCAN", "program": "dft", "energy_above_hull_meV_per_atom": 37, "magnetic_order": "none"}, "notes_on_the_results": {"notes": ["The plasma frequency is 1.55 eV in the ab plane and 1.73 along c, with a root mean square of 1.61. On their own k-mesh, these sums have 0.17 states per eV and atom at the Fermi level.", "The resistivity times λ is 74.3 × 10⁻¹⁶ Ω m² in the ab plane and 47.4 along c, with a harmonic mean of 62.5."]}, "run_times": {"this_property": ["r²SCAN single point with band energies, 3 runs (18 atoms, 175 k-points): from 17 s (bands at 32 k-points) to 52 s (bands at 320 k-points) on 16 vCPUs (Intel Xeon), summing to 93 s.", "BoltzTraP2, band interpolation and Boltzmann transport, 2 runs (18 atoms, 2 bands): 2 s (32 irreducible k-points) and 2 s (85 irreducible k-points) on 4 vCPUs (Intel Xeon).", "Together these used 25 vCPU-minutes."]}}